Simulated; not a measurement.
{"reaction": "Mo(CO)5 + C6H5OH → MoH(OC6H5)(CO)5", "site": "C6H5OH stands for a phenolic hydroxyl. The surface is an oxidised carbon mask, or a resist.", "fragment": "Mo(CO)5 is a fragment of the precursor Mo(CO)6, and the cost of making it is left out.", "what": "Oxidative addition. It breaks H–O, and makes Mo–H and Mo–O.", "about": "In area-selective deposition, unwanted growth often starts at a few sites or flaws of the surface that should stay bare. This is one first reaction at such a site, of a precursor, a fragment of one, an inhibitor, a co-reactant or a by-product. The second reactant is a small molecule that stands for one site of a surface, and its other groups only cap the bonds that would go on into the solid. It's free in the gas, so it lacks the solid's stiffness, crowding and neighbouring sites, and a cap that bends round and binds can set a value or a trend. Each molecule is taken as a monomer, though some dimerise, as many of Al's do. The entropies and rates are those of two free molecules, so they don't give a chance of sticking to a surface. The reaction was listed by rule, so the same pair may react faster in another way, and its molecules may never have been made. A complex may be held by a cap, and needn't be the lowest. Formulas show which atoms were joined at the start, and no multiple bonds.", "method": {"program": "PySCF 2.15.1, in Gaussian basis sets with density fitting. Elements beyond Kr have scalar-relativistic core potentials, and lighter ones no relativity.", "search": "The learned potential OrbMol-v2 searched each molecule's shapes, conformers and spins. It sought the path from random guesses with the bonds half made, and by drawing the free molecules together, and followed each saddle down on both sides. Isomers of one complex are taken to interconvert freely.", "structures": "The lowest few forms of each molecule and the lowest path's saddles were relaxed in ωB97X-D3(BJ), in def2-TZVP with def2-SVP on C and H. So were that path's intermediates, and the reactants' complex and the deepest one where the potential binds them by over 34 kJ/mol, in one whole spin. That functional also gave the harmonic vibrations (by finite differences), the dipoles, the Mayer bond orders and the Hirshfeld charges, whose free atoms are spherical, spin-restricted Hartree–Fock ones.", "energies": "Single points on those structures in def2-TZVPD, with no counterpoise correction. ωB97M-V is the main method, and each molecule has the spin that is lowest in it. Open shells are unrestricted, and so is a singlet saddle, pair's complex or molecule with a partly filled d shell, where ωB97X-D3(BJ) finds that lower. Those states were tested for stability only in that functional, from which the others start. The d⁰ molecules of Cr, Ru and Os were tested too, unless a doubt says otherwise, but are taken as open shells only where all four functionals prefer that by 8 kJ/mol or more, since exact exchange favours it. Other singlet molecules are restricted and untested. r²SCAN has no exact exchange, and usually puts barriers too low. Spin–orbit coupling is left out, but for the levels of free O, OH and halogen atoms, which are from separate first-order PBE0 runs in our DFT code.", "thermal_terms": "Ideal gases at 1 bar, of rigid rotors with unscaled harmonic vibrations, each in one conformer. The entropy of modes under about 100 cm⁻¹ is damped by Grimme's formula. All the methods share these terms.", "rates": "Transition-state theory from the free reactants over each saddle, with Eckart's tunnelling. That is in series with their meeting, as hard spheres 5 Å across, and with the products' parting, by detailed balance with such a meeting (or for a single product, with its falling apart at kT/h). They're forward rates, in the limit of high pressure, with any complex in a steady state. An error of 10 kJ/mol changes one eightfold at 300 °C. The shared entropies' error can be tenfold too, and isn't in the spread."}, "known_errors": ["Against measurements on small molecules, ωB97M-V missed three of our five marks. Its reaction enthalpies are off by 7 kJ/mol on average (8%) in 27 cases with no transition metal, which passed, and by 20 (24%) in 14 with one, which missed. Its 16 rates of abstraction are off threefold on average, which passed. Its 12 other rates are off twentyfold, and their changes between like cases by 106%, which missed. The worst are its only two of transition metals: Ti(NMe2)4 with NH3 is ten million times too slow, for no known reason, and Fe(CO)4 with H2, which changes spin, 20,000 times too fast. Its 20 activation energies are off by 7 kJ/mol (42%), which missed. In that order CCSD(T), which lacks that Ti case, is off by 6%, 16%, elevenfold, eightfold and 21%. Four more cases have no calculated rate. Nearly all the rates are of silanes and germanes, and none is of Mo, W, Ru, Rh or Ir, nor of an exchange between centres, a silylation, an addition to an oxo or a transfer of O.", "In 47 random cases with a rate, most of them small, a separate search from other random starts gave one over ten times higher in 1 (2%), by 300,000 times, and over ten times lower in 2.", "DFT refines only the potential's lowest saddle for a stage, unless that fails. ", "No site's model was checked against a measurement on a surface. So a small difference between two sites may be chance."], "molecules": {"Mo(CO)5": {"spin": "singlet", "charges_e": ["Mo +0.27"], "dipole_D": 2.78, "symmetry_number": 4}, "C6H5OH": {"spin": "singlet", "reacting_bonds": ["H–O 0.96 Å, order 0.96"], "dipole_D": 1.35, "symmetry_number": 1}, "MoH(OC6H5)(CO)5": {"search": "This form is from a further search, which made its ligands change places. It's 32 kJ/mol under the first search's in ωB97M-V, from which the path was sought.", "spin": "singlet", "reacting_bonds": ["Mo–H 1.72 Å, order 0.69", "Mo–O 2.07 Å, order 0.71"], "charges_e": ["Mo +0.32"], "dipole_D": 1.88, "symmetry_number": 1}}, "the_parted_bond_in_the_product": "H–O 3.64 Å, order 0.02", "reaction_enthalpy_at_298_K_kJ_mol": {"ωB97M-V": -14.0, "PW6B95-D3(BJ)": 11.1, "PBE0-D3(BJ)": 12.2, "r²SCAN-D4": 4.1, "range": "26.2 kJ/mol, 253% of their mean size", "signs": "differ"}, "of_which_zero_point_kJ_mol": -8.4, "reaction_entropy_at_298_K_J_mol_K": -166.6, "ωB97M-V_reaction_free_energy_at_1_bar_kJ_mol": {"100 °C": 49.2, "200 °C": 67.2, "300 °C": 85.1, "400 °C": 102.9}, "paths": [{"whole_spin": "singlet", "tries": 240, "path": "The lowest found. A lower one may exist.", "stages": [{"saddle_between": "the reactants' complex and the product, by descents on the potential, whose saddle is like this one", "imaginary_mode_cm-1": "1142i", "enthalpy_over_the_free_reactants_at_298_K_kJ_mol": {"ωB97M-V": 80.4, "PW6B95-D3(BJ)": 92.9, "PBE0-D3(BJ)": 89.2, "r²SCAN-D4": 75.3, "range": "17.6 kJ/mol, 21% of their mean size", "signs": "agree"}, "of_which_zero_point_kJ_mol": -12.6, "entropy_at_298_K_J_mol_K": -166.8, "parting": ["H–O 1.58 Å, order 0.19"], "forming": ["Mo–H 1.71 Å, order 0.50", "Mo–O 2.19 Å, order 0.49"], "other_bonds_between_the_two": ["C–H 1.66 Å, order 0.22"], "charge_on_the_first_reactants_atoms_e": 0.25, "structure_Å": "Mo 0.00 0.00 0.00; C -1.74 -0.92 -0.52; O -2.70 -1.46 -0.80; C 0.46 -1.77 0.73; O 0.71 -2.82 1.15; C -0.80 1.84 -0.84; O -1.23 2.79 -1.27; C 0.88 -0.51 -1.80; O 1.36 -0.83 -2.78; C -0.77 0.51 1.85; O -1.23 0.75 2.87; O 1.89 1.03 0.42; H 1.47 -0.46 0.73; C 1.92 1.79 1.54; C 1.59 3.15 1.47; H 1.32 3.58 0.50; C 1.62 3.95 2.62; H 1.36 5.01 2.55; C 1.97 3.40 3.86; H 1.99 4.02 4.75; C 2.31 2.04 3.93; H 2.60 1.60 4.89; C 2.29 1.24 2.79; H 2.56 0.18 2.84"}], "lowest_complexes_found": [{"what": "the reactants' complex", "enthalpy_over_the_free_reactants_at_298_K_kJ_mol": {"ωB97M-V": -83.6, "PW6B95-D3(BJ)": -82.6, "PBE0-D3(BJ)": -85.3, "r²SCAN-D4": -83.9, "range": "2.7 kJ/mol, 3% of their mean size", "signs": "agree"}, "entropy_at_298_K_J_mol_K": -169.4, "parting": ["H–O 0.97 Å, order 0.95"], "forming": ["Mo–H 4.65 Å, order 0.00", "Mo–O 3.98 Å, order 0.00"], "other_bonds_between_the_two": ["Mo–C 2.65 Å, order 0.24", "Mo–C 2.76 Å, order 0.18"], "charge_on_the_first_reactants_atoms_e": -0.14}]}], "rates": {"°C": [100, 200, 300, 400], "log10_rate_constant_cm3_per_molecule_and_s": {"ωB97M-V": [-26.1, -23.9, -22.3, -21.2], "PW6B95-D3(BJ)": [-27.9, -25.2, -23.5, -22.2], "PBE0-D3(BJ)": [-27.4, -24.8, -23.1, -21.9], "r²SCAN-D4": [-25.4, -23.3, -21.9, -20.8], "range": [2.5, 1.9, 1.6, 1.4]}, "ωB97M-V_log10_chance_per_collision": [-16.6, -14.3, -12.9, -11.8], "ωB97M-V_limited_at_300_°C_by": "a saddle", "ωB97M-V_tunnelling_factor_at_the_highest_saddle": [2.6, 1.7, 1.5, 1.3]}, "doubts": ["Some of these results are doubtful; see the notes after them."], "notes_on_the_results": {"doubts": ["The product's values are for its lowest isomer, whose new ligands are 148° apart. The path may end in a higher isomer that has them side by side, and no way between the two was sought."]}, "run_times": ["search over shapes, conformers and spins, with the learned potential OrbMol-v2, 3 runs (11 to 24 atoms): 37 to 246 s each on 4 vCPUs (AMD EPYC).", "ωB97X-D3(BJ) relaxations and vibrations, and single points in four functionals, in PySCF (11 atoms): 1,636 s on 8 vCPUs (AMD EPYC).", "ωB97X-D3(BJ) relaxations and vibrations, and single points in four functionals, in PySCF (13 atoms): 454 s on 4 vCPUs (Intel Xeon).", "ωB97X-D3(BJ) relaxations and vibrations, and single points in four functionals, in PySCF, 2 runs (24 atoms): 9,404 to 9,841 s each on 16 vCPUs (AMD EPYC).", "search for a reaction's path, with the learned potential OrbMol-v2, 3 runs (24 atoms): 501 to 957 s each on 16 vCPUs (AMD EPYC, Intel Xeon).", "ωB97X-D3(BJ) saddle search and vibrations, and single points in four functionals, in PySCF (24 atoms): 5,088 s on 16 vCPUs (AMD EPYC).", "ωB97X-D3(BJ) relaxation of a complex, its vibrations, and single points in four functionals, in PySCF (24 atoms): 6,538 s on 16 vCPUs (AMD EPYC).", "search for forms with the ligands in other places, with the learned potential OrbMol-v2 (24 atoms): 145 s on 4 vCPUs (AMD EPYC)."]}